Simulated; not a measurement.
{"property": "ideal shear strength", "host": "LaAlO3", "host_structure": "rhombohedral perovskite", "load": "shear on (0 0 0 1) along [-1 2 -1 0]", "series": ["Ideal strengths of rhombohedral perovskite LaAlO3", "The ideal strength of rhombohedral perovskite crystals in shear on (0 0 0 1) along [-1 2 -1 0]"], "definition": "The crystal's (0 0 0 1) planes, whose normal is z, are sheared evenly towards [-1 2 -1 0], which is x, with its atoms and the other five stresses relaxed. The ideal strength is the first peak of the true stress against the engineering strain, along a path that keeps the cell's periodicity and the symmetry that the load leaves. It is an upper bound for a crystal with no defects, and real ones usually fail far below it.", "method": "r²SCAN, PBEsol and RPBE each relaxed the crystal and followed its own path, in VASP 6.6.1 (a patched build), in a cell of 10 atoms with 216 k-points and Gaussian smearing of 0.07 eV. All values are from plane waves to 600 eV and the PAW datasets La_GW, Al and O_GW_new. Stresses were corrected for the basis's Pulay stress. An optimiser of ours relaxed whatever the load's symmetry leaves free, until what was left should change the stress by about 1% or 0.02 GPa, though a point, even the peak, can be some 6% high where the crystal is about to give way. The highest point was then nudged, within that symmetry, and relaxed again more tightly. A fall of under 2% or 0.03 GPa isn't counted as a peak. The peak is the highest calculated point, so its strain can be off by half a step, and its stress can be about 2% low. HSE06 is a single point at r²SCAN's peak, on 27 k-points. Its stress is the slope of its energy along that path, with r²SCAN's change to the finer mesh added, so it only estimates its own peak. The runs had no spin. r²SCAN's path was tested near its highest stress, and further back if it was unstable there. The test took the phonons by finite displacements (Phonopy), at the 2 wavevectors of a supercell of 20 atoms with 32 k-points, and long waves in every direction from the elastic constants under that stress. It misses instabilities at other wavevectors, and any that has healed by that strain. Wavevectors are in the conventional cell's reciprocal vectors. A long wave's stiffness isn't given where a phonon at Γ is imaginary. Gaps are those on the k-mesh. There is no spin–orbit coupling, zero-point motion or temperature.", "known_errors": "On the cases calculated so far, the main method missed its check against published measurements, most of them taken from abstracts or at second hand: a crystal's lowest limit in shear differed from the stress at an indenter's first pop-in by 38% (1.9 GPa) at the median of 22 crystals, and was the higher in 12, and the order was right in 83% of the pairs whose measurements differ by over 30%. In a sample of cases, a finer k-mesh with less smearing moved most peaks by under 1%, but several metals' by up to 7%. Where a curve pauses, the mesh can also decide whether that pause counts as the first peak, and so change the value severalfold. Single points in a second code, our DFT code, on the same structures gave most peak stresses within 2%, and all over 1 GPa within 6%. Where PBEsol's peak was estimated in the same way as HSE06's, as a test, it missed that functional's own by 1% at the median, but by over 10% in a few cases.", "doubts": ["Some of these results are doubtful; see the notes after them."], "peak_stress_GPa": {"r2SCAN": 23.7, "PBEsol": 22.8, "RPBE": 17.8, "HSE06": 23.2}, "agreement": "The methods span 5.9 GPa, or 27% of their mean size.", "strain_at_the_peak_percent": {"r2SCAN": 28.0, "PBEsol": 28.0, "RPBE": 28.0}, "how_the_path_ends": {"r2SCAN, PBEsol and RPBE": "The stress passes through a smooth peak."}, "earlier_instability": "In r²SCAN the path becomes unstable at about 15.6% strain and 16.7 GPa, which is 70% of its highest stress, by a soft phonon at Γ. Beyond that the crystal would leave this path. It may fail there, or turn into a less symmetric form that carries more, which wasn't followed.", "peak_stress_over_modulus_under_this_load_r2SCAN": 0.45, "unstrained_crystal": {"space_group": "R-3c (167)", "conventional_cell_to_which_the_indices_refer": {"r2SCAN": {"a_ang": 5.365, "c_ang": 13.103, "gamma": 120.0}, "PBEsol": {"a_ang": 5.354, "c_ang": 13.047, "gamma": 120.0}, "RPBE": {"a_ang": 5.456, "c_ang": 13.295, "gamma": 120.0}}, "modulus_under_this_load_from_the_elastic_constants_r2SCAN_GPa": 53, "the_same_from_a_parabola_through_the_path's_first_three_points_r2SCAN_GPa": 122, "structure_r2SCAN": {"cell_ang": [[0.0, -3.097, 4.368], [2.683, 1.549, 4.368], [-2.683, 1.549, 4.368]], "atoms_ang": ["La 0.000 0.000 3.276", "La 0.000 0.000 9.827", "Al 0.000 0.000 0.000", "Al 0.000 0.000 6.551", "O 1.261 -0.913 7.643", "O 0.160 1.549 7.643", "O -1.421 -0.636 7.643", "O -1.261 0.913 5.460", "O -0.160 -1.549 5.460", "O 1.421 0.636 5.460"]}}, "path_r2SCAN": {"columns": ["strain_percent", "stress_GPa", "energy_meV_per_atom", "volume_change_percent", "strain_along_z_percent", "the_La–O_bond_that_stretches_most_ang", "gap_eV"], "rows": ["0.0 | 0.0 | 0.0 | 0.0 | 0.0 | 2.682 | 4.39", "1.4 | 1.41 | 0.6 | 0.0 | 0.1 | 2.761 | 4.06", "1.92 | 1.78 | 1.0 | 0.0 | 0.3 | 2.899 | 4.06", "2.4 | 2.37 | 1.7 | 0.0 | 0.3 | 2.901 | 3.98", "3.0 | 3.0 | 2.7 | 0.1 | 0.3 | 2.915 | 3.95", "3.5 | 3.59 | 3.9 | 0.1 | 0.3 | 2.926 | 3.91", "5.2 | 5.61 | 9.3 | 0.2 | 0.4 | 2.968 | 3.8", "7.0 | 7.61 | 17.2 | 0.3 | 0.5 | 3.007 | 3.68", "10.5 | 11.4 | 39.7 | 0.7 | 0.8 | 3.093 | 3.49", "14.0 | 15.1 | 71.2 | 1.2 | 1.1 | 3.178 | 3.33", "17.5 | 18.5 | 110.7 | 1.9 | 1.5 | 3.263 | 3.22", "21.0 | 21.3 | 157.2 | 2.7 | 2.1 | 3.347 | 3.17", "24.5 | 23.2 | 208.4 | 3.9 | 2.8 | 3.429 | 3.16", "28.0 | 23.7 | 261.5 | 5.4 | 3.7 | 3.527 | 3.19", "31.5 | 23.1 | 314.8 | 7.1 | 4.8 | 3.635 | 3.2"]}, "tests_of_stability_r2SCAN": {"columns": ["strain_percent", "lowest_phonon", "stiffness_of_the_softest_long_wave_GPa"], "rows": ["10.5 | 2.52 THz at Γ | 82.1", "14.0 | 2.65 THz at q = (0, 0, 1.5) | 73.1", "17.5 | 2.86i THz at Γ | –", "21.0 | 5.83i THz at Γ | –", "24.5 | 7.46i THz at Γ | –"]}, "path_PBEsol_strain_percent_and_stress_GPa": "0.0 0.0; 1.4 1.23; 1.92 1.45; 2.4 2.06; 3.5 3.23; 7.0 7.11; 10.5 10.9; 14.0 14.5; 17.5 17.7; 21.0 20.4; 24.5 22.2; 28.0 22.8; 31.5 22.3", "path_RPBE_strain_percent_and_stress_GPa": "0.0 0.0; 1.4 1.23; 3.5 3.17; 5.2 4.82; 7.0 6.49; 7.4 6.51; 7.9 6.94; 8.8 7.71; 10.5 9.3; 14.0 12.2; 17.5 14.5; 21.0 16.3; 24.5 17.5; 28.0 17.8; 31.5 17.2", "at_the_highest_stress_r2SCAN": {"space_group": "P-1 (2)", "stresses_xx_yy_zz_yz_xz_xy_GPa_tension_positive": [-0.03, -0.03, -0.04, 0.0, 23.7, -0.02], "bonds_in_the_cell_with_their_lengths_unstrained_and_here_ang": ["2 La–O: 2.68 to 3.53", "2 Al–O: 1.90 to 2.35", "2 La–O: 2.68 to 3.20", "2 La–O: 2.52 to 2.99", "2 La–O: 2.52 to 2.84", "2 Al–O: 1.90 to 2.14", "2 La–O: 2.52 to 2.83", "4 more sets", "2 La–O: 2.68 to 2.55", "4 Al–O: 1.90 to 1.78", "2 La–O: 2.68 to 2.50"], "new_neighbours_ang": ["2 La–O: 2.39"], "structure": {"cell_ang": [[1.424, -3.284, 4.53], [3.862, 1.339, 4.53], [-1.617, 1.339, 4.53]], "atoms_ang": ["La 0.949 -0.073 3.418", "La 2.719 -0.532 10.174", "Al 0.000 0.000 0.000", "Al 1.834 -0.303 6.796", "O 3.794 -0.902 7.942", "O 1.992 1.339 7.677", "O 1.136 -1.102 8.223", "O -0.126 0.297 5.649", "O 1.676 -1.944 5.915", "O 2.533 0.496 5.368"]}}, "gaps_there_on_HSE06's_mesh_eV": {"HSE06": 4.27, "r2SCAN": 3.22}, "notes_on_the_results": {"doubts": ["In r²SCAN the structure changes abruptly, or the stress dips, just past 1.4% strain and 1.41 GPa, so its highest stress may be another form's.", "In PBEsol the structure changes abruptly, or the stress dips, just past 1.4% strain and 1.23 GPa, so its highest stress may be another form's.", "In RPBE the structure changes abruptly, or the stress dips, just past 7.0% strain and 6.49 GPa, so its highest stress may be another form's.", "A soft mode at Γ (0.84 THz) probably makes this crystal much more compliant over its first few tenths of a per cent of strain. So the modulus from the elastic constants is under half the path's slope, and the peak's ratio to it is unusually high."]}, "run_times": ["r²SCAN relaxation of the crystal, in VASP (10 atoms): 244 s on 32 vCPUs (Intel Xeon).", "r²SCAN relaxations along the path, in VASP, 7 runs (10 atoms): 1,049 to 3,292 s each on 32 vCPUs (AMD EPYC, Intel Xeon).", "HSE06 single point at the peak, in VASP (10 atoms): 1,757 s on 32 vCPUs (AMD EPYC).", "r²SCAN single point at the peak, in VASP (10 atoms): 37 s on 32 vCPUs (Intel Xeon).", "r²SCAN phonons and stiffness of the unstrained crystal, in VASP (20 atoms): 1,487 s on 32 vCPUs (Intel Xeon).", "r²SCAN phonons and stiffness of the strained crystal, in VASP, 5 runs (20 atoms): 4,653 to 10,638 s each on 32 vCPUs (AMD EPYC, Intel Xeon).", "PBEsol relaxation of the crystal, in VASP (10 atoms): 112 s on 32 vCPUs (AMD EPYC).", "PBEsol relaxations along the path, in VASP, 4 runs (10 atoms): 794 to 1,867 s each on 32 vCPUs (AMD EPYC).", "RPBE relaxation of the crystal, in VASP (10 atoms): 162 s on 32 vCPUs (AMD EPYC).", "RPBE relaxations along the path, in VASP, 6 runs (10 atoms): 246 to 1,830 s each on 32 vCPUs (AMD EPYC, Intel Xeon)."]}